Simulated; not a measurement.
{"formula": "Ra2TeF2", "space_group": "I4/mmm", "property": "orbital make-up of the electronic states", "method": {"name": "r²SCAN+rVV10, with Löwdin's projections of the states", "program": "our DFT code", "known_error": "In our tests on 61 crystals, our DFT code and VASP agreed within 0.05 eV on a centre and 1 point on a share nine times in ten, but another choice of orbitals often changes a share by 10 to 60% of itself, and typically moves a centre by 0.1 eV, or by 0.3 for an early metal's d and 0.7 for a metal's p."}, "notes": ["Our DFT code projects the states on free atoms' orbitals, made orthogonal by Löwdin's method, and our own script averages over energy, so counts and shares are approximate.", "A shell's centre is the mean energy of the middle 80% of its filled states, over all its element's atoms, and its marks are the means around their 10% and 90% points. Its count includes its share of the bonds, so a formally empty shell has one too.", "What a shell has below the lowest energy that is counted, as in the 2s bands of N, O and F, is left out, so its count can be short.", "Energies are from the valence-band top, and states are counted down to −12 eV, or −17 for Te 5s. A shell may have gaps between its marks, so its centre is a mean and needn't be a level. Weight in a distant band can pull a mark far out, and the centre too.", "The shares of the highest filled and the lowest empty state are means over any states that are degenerate with them. Those within 0.3 eV can differ, since a flatter band nearby can outweigh that state.", "The rest of the states lies in shells that aren't named, such as most elements' outer s, or in no orbital, as between the atoms. Most metals' empty p shells aren't projected on, so their neighbours' counts and shares take in part of that weight.", "The empty d shell of Ra is projected on for the shares, and not for the counts.", "The d shell of Ra is wide enough to take in part of the neighbours' states, so its weight in the filled states can be too high.", "These states are calculated without spin–orbit coupling, which would split Te 5p.", "The remaining notes are on the crystal's structure and ground state.", "Nearly all the compounds of Ra from which the hull is built are copies of like elements' compounds, so a missing competing phase is likelier than usual.", "The gap in r²SCAN+rVV10 is typically 20 to 30% too narrow, by our tests.", "With spin–orbit coupling a gap in r²SCAN+rVV10 is usually too narrow, so it needn't be nearer the real one than the gap without."], "structure": {"cell": {"a": 4.48, "c": 14.264}, "sites": [["Ra", "4e", 0, 0, 0.3581], ["Te", "2a", 0, 0, 0], ["F", "4d", 0, 0.5, 0.25]], "relaxed_in": "r²SCAN+rVV10", "starting_structure": "a guess, made by putting other elements into another crystal's structure, with its cell estimated from like compounds, by learned potentials and a fit to DFT's volumes"}, "values": {"filled_shells": {"Te 5s": {"electrons_per_atom": 1.9, "centre_eV": -9.18, "lower_mark_eV": -10.5, "upper_mark_eV": -9.0}, "Te 5p": {"electrons_per_atom": 5.4, "centre_eV": -0.9, "lower_mark_eV": -1.5, "upper_mark_eV": -0.2}, "F 2p": {"electrons_per_atom": 5.8, "centre_eV": -4.94, "lower_mark_eV": -5.9, "upper_mark_eV": -4.6}}, "shares_within_0.3_eV_of_the_valence_band_top_percent": {"Te 5p": 84, "Ra 6d": 13, "F 2p": 1, "the rest": 3}, "shares_within_0.3_eV_of_the_conduction_band_bottom_percent": {"Ra 6d": 85, "F 2p": 5, "Te 5p": 1, "the rest": 9}, "shares_of_the_highest_filled_state_percent": {"Te 5p": 85, "Ra 6d": 12, "F 2p": 1, "the rest": 2}, "shares_of_the_lowest_empty_state_percent": {"Ra 6d": 82, "F 2p": 5, "the rest": 12}}, "ground_state": {"method": "r²SCAN+rVV10", "program": "our DFT code", "energy_above_hull_meV_per_atom": 0, "magnetic_order": "none"}, "run_times": {"this_property": ["Our DFT code, r²SCAN+rVV10 single point with density of states, 2 runs (5 atoms, 6×6×6 k-mesh, 13×13×13 k-mesh for the density of states): 21 to 36 s each on 16 vCPUs (Intel Xeon).", "Of these, the runs added for the analysis of the shells (methods run: r²SCAN+rVV10) used 5.6 vCPU-minutes.", "Of these, the runs added for the analysis of the band edges (methods run: r²SCAN+rVV10) used 9.6 vCPU-minutes.", "A calculation may also rest on runs that weren't added for it."]}}